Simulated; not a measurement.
{"series": "Defects on a site of O in polar orthorhombic HfO2, at the charge 0", "what_changes": "the guest", "about": "These values are gathered from the members' own records, and the series may have further members that aren't given here. A pair of members is compared in the methods that have both. The methods disagree on it if two put it in opposite orders, each by more than any stated margin, and it's otherwise too close to tell if one is within that margin. Signs are counted likewise. A percentage is null where the mean size is within the margin. Agreement between methods doesn't show that they're right.", "quantities": [{"quantity": "the relaxation volume, in Å³", "methods_and_checks": ["Plane-wave PAW DFT, from supercells' stresses, with each method on its own lattice. Against measurements, and as a share of their mean size, HSE06 missed the volumes of 12 dopants in Si, Ge, GaAs and diamond by 20% on average, the pressure shifts of 16 levels in Si, Ge, GaAs and InP by 19%, and the traceless dipoles of 6 defects in Si and diamond by 26%, with every clear sign right. Most of those levels' shifts are largely the band's own. No other host was checked, and so no oxide or nitride."], "members": [{"member": "N on a site of O", "HSE06": 1.9, "DD-r²SCAN": 1.9, "r²SCAN": 1.8}, {"member": "a vacancy of O", "HSE06": -2.0, "DD-r²SCAN": -2.0, "r²SCAN": -2.1}], "agreement": {"margin": 0.7, "all methods": {"on_each_member's_sign": {"agree": 2, "disagree": 0}, "on_each_pair's_order": {"agree": 1, "disagree": 0}}, "DD-r²SCAN against HSE06": {"on_each_member's_sign": {"agree": 2, "disagree": 0}, "on_each_pair's_order": {"agree": 1, "disagree": 0}, "mean_difference": 0.0, "mean_absolute_difference_as_percent_of_the_mean_size": 0.0, "mean_absolute_difference_in_changes_between_members_as_percent_of_their_mean_size": 0.0}, "r²SCAN against HSE06": {"on_each_member's_sign": {"agree": 2, "disagree": 0}, "on_each_pair's_order": {"agree": 1, "disagree": 0}, "mean_difference": -0.1, "mean_absolute_difference_as_percent_of_the_mean_size": 5.1, "mean_absolute_difference_in_changes_between_members_as_percent_of_their_mean_size": 0.0}}}]}